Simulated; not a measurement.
{"series": "Ordered monolayers: R = 11-aminoundecyl; bare GaN(10-10); 2.43 molecules per nm²", "what_changes": "the head", "about": "These values are gathered from the members' own records, and the series may have further members that aren't given here. A pair of members is compared in the methods that have both. The methods disagree on it if two put it in opposite orders, each by more than any stated margin, and it's otherwise too close to tell if one is within that margin. Signs are counted likewise. A percentage is null where the mean size is within the margin. Agreement between methods doesn't show that they're right.", "quantities": [{"quantity": "the energy of the equation, per molecule, in eV", "methods_and_checks": ["Plane-wave PAW DFT in VASP 6.6.1, at 0 K with no vibrations. rev-vdW-DF2 relaxed the structures, and r²SCAN+rVV10, optB88-vdW and BEEF-vdW are single points on those. These calculations missed our marks against measured monolayers, as their changes of work function are off by 69 to 87%, mostly too negative, and their energies are unchecked. A second, harder search of 55 random layers found a packing over 0.1 eV lower for 3 of them, by up to 0.3 eV (16%). It moved their changes of work function, which depend strongly on the packing, by about 0.14 eV (12%) on average, and by up to 1.6 eV."], "members": [{"member": "R–COOH → RCOO* + H*", "rev-vdW-DF2": -4.24, "r²SCAN+rVV10": -4.58, "optB88-vdW": -4.75, "BEEF-vdW": -3.87}, {"member": "R–PO(OH)₂ → RPO₃H* + H*", "note": "Protons moved as it relaxed. In each cell the molecules have given 4 to the face, where by the equation they give 2. The values are of the relaxed structure.", "rev-vdW-DF2": -5.93, "r²SCAN+rVV10": -6.35, "optB88-vdW": -6.47, "BEEF-vdW": -5.51}, {"member": "R–SH → RS* + H*", "rev-vdW-DF2": -3.57, "r²SCAN+rVV10": -3.8, "optB88-vdW": -4.02, "BEEF-vdW": -3.2}], "agreement": {"margin": 0.1, "all methods": {"on_each_member's_sign": {"agree": 3, "disagree": 0}, "on_each_pair's_order": {"agree": 3, "disagree": 0}}, "r²SCAN+rVV10 against rev-vdW-DF2": {"on_each_member's_sign": {"agree": 3, "disagree": 0}, "on_each_pair's_order": {"agree": 3, "disagree": 0}, "mean_difference": -0.33, "mean_absolute_difference_as_percent_of_the_mean_size": 7.2, "mean_absolute_difference_in_changes_between_members_as_percent_of_their_mean_size": 8.1}, "optB88-vdW against rev-vdW-DF2": {"on_each_member's_sign": {"agree": 3, "disagree": 0}, "on_each_pair's_order": {"agree": 3, "disagree": 0}, "mean_difference": -0.5, "mean_absolute_difference_as_percent_of_the_mean_size": 10.9, "mean_absolute_difference_in_changes_between_members_as_percent_of_their_mean_size": 3.8}, "BEEF-vdW against rev-vdW-DF2": {"on_each_member's_sign": {"agree": 3, "disagree": 0}, "on_each_pair's_order": {"agree": 3, "disagree": 0}, "mean_difference": 0.387, "mean_absolute_difference_as_percent_of_the_mean_size": 8.4, "mean_absolute_difference_in_changes_between_members_as_percent_of_their_mean_size": 2.1}}}, {"quantity": "the change of work function, in eV", "methods_and_checks": ["Plane-wave PAW DFT in VASP 6.6.1, at 0 K with no vibrations. rev-vdW-DF2 relaxed the structures, and r²SCAN+rVV10, optB88-vdW and BEEF-vdW are single points on those. These calculations missed our marks against measured monolayers, as their changes of work function are off by 69 to 87%, mostly too negative, and their energies are unchecked. A second, harder search of 55 random layers found a packing over 0.1 eV lower for 3 of them, by up to 0.3 eV (16%). It moved their changes of work function, which depend strongly on the packing, by about 0.14 eV (12%) on average, and by up to 1.6 eV."], "members": [{"member": "R–COOH → RCOO* + H*", "rev-vdW-DF2": -1.25, "r²SCAN+rVV10": -1.23, "optB88-vdW": -1.24, "BEEF-vdW": -1.16}, {"member": "R–PO(OH)₂ → RPO₃H* + H*", "note": "Protons moved as it relaxed. In each cell the molecules have given 4 to the face, where by the equation they give 2. The values are of the relaxed structure.", "rev-vdW-DF2": 0.51, "r²SCAN+rVV10": 0.63, "optB88-vdW": 0.53, "BEEF-vdW": 0.68}, {"member": "R–SH → RS* + H*", "rev-vdW-DF2": -0.68, "r²SCAN+rVV10": -0.65, "optB88-vdW": -0.67, "BEEF-vdW": -0.58}], "agreement": {"margin": 0.3, "all methods": {"on_each_member's_sign": {"agree": 3, "disagree": 0}, "on_each_pair's_order": {"agree": 3, "disagree": 0}}, "r²SCAN+rVV10 against rev-vdW-DF2": {"on_each_member's_sign": {"agree": 3, "disagree": 0}, "on_each_pair's_order": {"agree": 3, "disagree": 0}, "mean_difference": 0.0567, "mean_absolute_difference_as_percent_of_the_mean_size": 7.0, "mean_absolute_difference_in_changes_between_members_as_percent_of_their_mean_size": 5.7}, "optB88-vdW against rev-vdW-DF2": {"on_each_member's_sign": {"agree": 3, "disagree": 0}, "on_each_pair's_order": {"agree": 3, "disagree": 0}, "mean_difference": 0.0133, "mean_absolute_difference_as_percent_of_the_mean_size": 1.6, "mean_absolute_difference_in_changes_between_members_as_percent_of_their_mean_size": 0.6}, "BEEF-vdW against rev-vdW-DF2": {"on_each_member's_sign": {"agree": 3, "disagree": 0}, "on_each_pair's_order": {"agree": 3, "disagree": 0}, "mean_difference": 0.12, "mean_absolute_difference_as_percent_of_the_mean_size": 14.8, "mean_absolute_difference_in_changes_between_members_as_percent_of_their_mean_size": 4.5}}}]}